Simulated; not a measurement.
{"property": "how strain changes a point defect's energies", "host": "wurtzite BeO", "formula": "BeO", "defect": "B on a site of Be paired with an interstitial H", "symbol": "B_Be–H_i", "method": "Plane-wave PAW DFT, in a supercell of 224 sites with one k-point away from Γ, Gaussian smearing of 0.01 eV and no symmetry, at 0 K and without vibrations, dispersion or spin–orbit coupling. Each charge starts from its own lowest site, structure and spin, which a search of many sites, rebonded shapes and random moves had found in r²SCAN and HSE06, without strain and with an older build. HSE06 relaxed the atoms to 0.005 eV/Å without strain, and to 0.01 at each strain of the series. DD-r²SCAN and r²SCAN each moved the atoms again, without strain. Each method has its own lattice and elastic constants, and its cutoff's middle is 510 eV in HSE06, 570 eV in DD-r²SCAN and 570 eV in r²SCAN. DD-r²SCAN is a dielectric-dependent global hybrid on r²SCAN, whose 33.8% of exact exchange is the inverse of r²SCAN's optical permittivity. G₀W₀ gives only the slope of the host's gap, on r²SCAN's orbitals and lattice and among 6×6×4 k-points. Each relaxed cell was searched for lower electronic states. A strained one starts from the unstrained structure and magnetic order, so another form may come lower under strain. Dipoles come from the stress less the perfect supercell's, averaged over the defect's own symmetry. Charged formation energies have Kumagai and Oba's correction, with r²SCAN's static permittivity and its slope in the strain. Their dipoles take the band edge's own slope, in place of the program's estimated offset.", "known_error": "Against measurements, and as a share of their mean size, HSE06 missed the volumes of 12 dopants in Si, Ge, GaAs and diamond by 20% on average, the pressure shifts of 16 levels in Si, Ge, GaAs and InP by 19%, and the traceless dipoles of 6 defects in Si and diamond by 26%, with every clear sign right. Most of those levels' shifts are largely the band's own. No other host was checked, and so no oxide or nitride.", "definitions": "Strain and stress are positive in tension. The conventional cell's a lies along x and its b in the plane of x and y, and tensors are listed as xx, yy, zz, yz, xz and xy. The elastic dipole is minus the formation energy's slope in the strain, with the atoms' chemical potentials fixed. The relaxation volume is that energy's slope in the pressure, where 1 Å³ is 6.24 meV/GPa. It's the crystal's change of volume at a fixed number of sites. An atom's listed neighbours are only its nearest, and may leave out bonds that are over about a tenth longer. A charged defect's values depend on where its electrons go, and have the Fermi level tied to the valence band's top unless they name the conduction band. Where a strain splits either edge, dipoles and slopes take its mean, while the series takes the highest valence state and the lowest conduction one. Under biaxial strain the crystal is a film on the named plane with a free face, and under uniaxial stress a bar along the named direction with free sides, both by linear elasticity. Slopes are for the printed orientation under each equivalent plane or direction. The series takes at each sign the one that lowers the energy most, as if the defect could turn. Each charge is oriented and turned by itself, so the difference of two charges' printed slopes needn't be a level's. The values hold only for the printed form and its copies under the host's symmetry. Any form on an unlike site or along an unlike bond (basal instead of along c, or the reverse) wasn't strained, though it can lie close in energy and have slopes of the other sign.", "notes": ["At the charge +2: In the search this pair lay above its separated parts at every Fermi level, so it isn't bound, and would last only while they can't move.", "By the search it can also take the charge -4, at which it wasn't strained."], "host_crystal": {"space_group": "P6_3mc", "a_b_c_Å": {"HSE06": [2.684, 2.684, 4.357], "DD-r²SCAN": [2.669, 2.669, 4.333], "r²SCAN": [2.691, 2.691, 4.371]}, "volume_per_atom_Å3": {"HSE06": 6.8, "DD-r²SCAN": 6.68, "r²SCAN": 6.85}, "bulk_modulus_GPa": {"HSE06": 228, "DD-r²SCAN": 240, "r²SCAN": 225}, "elastic_constants_in_HSE06_GPa": {"C11": 464, "C12": 128, "C13": 91, "C33": 503, "C44": 150, "C66": 168}, "band_gap_eV": {"HSE06": 9.65, "DD-r²SCAN": 12.01, "r²SCAN": 8.56}, "gap_under_pressure_meV_per_GPa": {"HSE06": 50.0, "DD-r²SCAN": 50.8, "r²SCAN": 49.3, "G₀W₀": 54.0}, "dipole_to_add_per_unit_charge_for_the_conduction_band_in_HSE06_eV": [12.8, 12.8, 8.6, 0.0, 0.0, 0.0]}, "states": [{"charge": 2, "net_spin_μB": 0, "structure_in_HSE06": {"point_group_within_0.1_Å": "m", "in_words": "One H lies between the sites, with 1 O at 0.96 Å. One B has 4 O at 1.47 to 1.55 Å, and lies on a site of Be, which in the perfect crystal has 4 neighbours at a mean 1.64 Å. One Be lies between the sites, with 4 O at 1.58 to 1.70 Å and 1 H at 1.80 Å. A site of Be, which in the perfect crystal has 4 neighbours at a mean 1.64 Å, is empty, with 3 O at 1.64 to 1.67 Å and 1 O at 1.84 Å from its middle.", "nearest_atoms_Å": ["Be 0.42 -0.24 -1.47", "H 0.21 -0.12 0.32", "B -1.03 0.59 1.71", "O 0.27 -0.15 1.28", "O -0.98 0.56 3.17", "O -0.96 1.96 1.15", "O -2.17 -0.15 1.14", "O 1.75 0.55 -1.15", "O 0.40 -1.79 -1.15", "O -0.93 0.54 -1.14", "O 0.40 -0.23 -3.17"]}, "Bader_charges_and_volumes_in_HSE06": "H +0.60 e and 1.3 Å³; B +2.41 e and 1.2 Å³; Be +1.74 e and 1.3 Å³; the perfect host's Be +1.75 e and 1.4 Å³; the perfect host's O -1.75 e and 12.2 Å³", "elastic_dipole_eV": {"HSE06": [0.1, -0.2, 14.5, 0.9, -1.6, -0.3], "DD-r²SCAN": [0.0, -0.4, 14.7, 0.9, -1.6, -0.3], "r²SCAN": [0.1, -0.3, 14.9, 0.9, -1.6, -0.3]}, "relaxation_volume_Å3": {"HSE06": 3.4, "DD-r²SCAN": 3.2, "r²SCAN": 3.5}, "relaxation_volume_with_the_Fermi_level_at_the_conduction_band_Å3": {"HSE06": 19.4, "DD-r²SCAN": 19.5, "r²SCAN": 19.3}, "slopes_of_the_formation_energy": {"meV_per_%_of_biaxial_strain": {"(0 0 1)": {"HSE06": 54, "DD-r²SCAN": 56, "r²SCAN": 54}}, "meV_per_%_of_strain_under_uniaxial_stress": {"[1 0 0], [0 1 0]": {"HSE06": 18, "DD-r²SCAN": 19, "r²SCAN": 18}, "[1 1 0]": {"HSE06": 25, "DD-r²SCAN": 26, "r²SCAN": 25}}}}, {"charge": 0, "net_spin_μB": 0, "structure_in_HSE06": {"point_group_within_0.1_Å": "m", "in_words": "One B has 1 H at 1.15 Å and 3 O at 1.50 to 1.51 Å, and lies 0.65 Å from a site of Be, which in the perfect crystal has 4 neighbours at a mean 1.64 Å. One H lies between the sites, with 1 B at 1.15 Å.", "nearest_atoms_Å": ["B -0.46 -0.27 -0.21", "H 0.46 0.27 0.21", "O 0.27 -1.34 -0.96", "O -1.03 0.90 -0.95", "O -0.99 -0.57 1.17"]}, "Bader_charges_and_volumes_in_HSE06": "B +2.30 e and 1.5 Å³; H -0.76 e and 3.6 Å³", "elastic_dipole_eV": {"HSE06": [8.2, 4.5, 5.2, 1.6, 2.7, 3.2], "DD-r²SCAN": [8.5, 4.6, 5.4, 1.6, 2.8, 3.3], "r²SCAN": [8.2, 4.5, 5.3, 1.6, 2.7, 3.2]}, "relaxation_volume_Å3": {"HSE06": 4.2, "DD-r²SCAN": 4.1, "r²SCAN": 4.3}, "slopes_of_the_formation_energy": {"meV_per_%_of_biaxial_strain": {"(0 0 1)": {"HSE06": -108, "DD-r²SCAN": -112, "r²SCAN": -108}}, "meV_per_%_of_strain_under_uniaxial_stress": {"[1 0 0], [1 1 0]": {"HSE06": -64, "DD-r²SCAN": -66, "r²SCAN": -64}, "[0 1 0]": {"HSE06": 6, "DD-r²SCAN": 6, "r²SCAN": 5}}}}, {"charge": -2, "net_spin_μB": 0, "structure_in_HSE06": {"point_group_within_0.1_Å": "1", "in_words": "One B has 1 H at 1.14 Å, 2 O at 1.56 to 1.57 Å and 2 Be at 1.86 to 1.92 Å, and lies 0.65 Å from a site of Be, which in the perfect crystal has 4 neighbours at a mean 1.64 Å. One H has 1 B at 1.14 Å, and lies 0.58 Å from a site of Be, which in the perfect crystal has 4 neighbours at a mean 1.64 Å. The host's other largest moves are O by 0.69 Å, Be by 0.50 Å, O by 0.45 Å and Be by 0.30 Å.", "nearest_atoms_Å": ["B 0.19 -0.47 0.25", "H -0.19 0.47 -0.25", "O -0.26 -0.22 1.73", "O -0.36 -1.70 -0.55", "Be 2.01 -0.23 0.03", "O -1.94 0.87 -0.74", "Be 1.14 -2.12 0.04", "O 1.69 1.00 -0.86"]}, "Bader_charges_and_volumes_in_HSE06": "B +0.70 e and 5.7 Å³; H -0.65 e and 5.0 Å³", "elastic_dipole_eV": {"HSE06": [33.0, 24.5, 10.2, -7.1, -0.6, 2.9], "DD-r²SCAN": [34.4, 25.1, 10.8, -7.5, -0.6, 3.0], "r²SCAN": [33.0, 24.4, 9.7, -7.1, -0.6, 2.9]}, "relaxation_volume_Å3": {"HSE06": 15.9, "DD-r²SCAN": 15.7, "r²SCAN": 16.0}, "relaxation_volume_with_the_Fermi_level_at_the_conduction_band_Å3": {"HSE06": -0.1, "DD-r²SCAN": -0.6, "r²SCAN": 0.1}, "slopes_of_the_formation_energy": {"meV_per_%_of_biaxial_strain": {"(0 0 1)": {"HSE06": -539, "DD-r²SCAN": -557, "r²SCAN": -540}}, "meV_per_%_of_strain_under_uniaxial_stress": {"[1 0 0]": {"HSE06": -255, "DD-r²SCAN": -267, "r²SCAN": -257}, "[1 1 0]": {"HSE06": -207, "DD-r²SCAN": -213, "r²SCAN": -208}, "[0 1 0]": {"HSE06": -145, "DD-r²SCAN": -148, "r²SCAN": -146}}}}], "levels": [{"transition": "(+2/0)", "above_the_valence_band_eV": {"HSE06": 4.51, "DD-r²SCAN": 5.72, "r²SCAN": 3.65}, "growth_of_its_distance_from_the_valence_band_meV_per_GPa": {"HSE06": 3, "DD-r²SCAN": 3, "r²SCAN": 2}, "growth_of_its_distance_from_the_conduction_band_meV_per_GPa": {"HSE06": 47, "DD-r²SCAN": 48, "r²SCAN": 47}}, {"transition": "(0/-2)", "above_the_valence_band_eV": {"HSE06": 7.63, "DD-r²SCAN": 9.0, "r²SCAN": 6.81}, "growth_of_its_distance_from_the_valence_band_meV_per_GPa": {"HSE06": 37, "DD-r²SCAN": 36, "r²SCAN": 36}, "growth_of_its_distance_from_the_conduction_band_meV_per_GPa": {"HSE06": 13, "DD-r²SCAN": 15, "r²SCAN": 13}}], "agreement_of_the_methods": "Each of the defect's volumes and slopes has 3 methods. Of the 16 that aren't close to zero, they agree on every sign, and their range is a median 3% of the largest size. They agree on the order of the charges' volumes.", "series_in_HSE06": {"hydrostatic_pressure": {"volume_change_%": [-1.5, 0.0, 1.5], "pressure_GPa": [3.52, 0.0, -3.31], "band_gap_eV": [9.822, 9.65, 9.482], "charge_+2": {"change_in_formation_energy_meV": [71, 0, -74], "the_same_at_the_conduction_band_meV": [416, 0, -410], "mean_distance_from_H_to_its_1_nearest_O_Å": [0.961, 0.961, 0.962], "mean_distance_from_B_to_its_4_nearest_O_Å": [1.49, 1.494, 1.498]}, "charge_0": {"change_in_formation_energy_meV": [90, 0, -89], "mean_distance_from_B_to_its_1_nearest_H_Å": [1.143, 1.145, 1.146], "mean_distance_from_H_to_its_1_nearest_B_Å": [1.143, 1.145, 1.146]}, "charge_-2": {"change_in_formation_energy_meV": [338, 0, -336], "mean_distance_from_B_to_its_1_nearest_H_Å": [1.137, 1.138, 1.139], "mean_distance_from_H_to_its_1_nearest_B_Å": [1.137, 1.138, 1.139]}, "(+2/0)_above_the_valence_band_eV": [4.523], "(0/-2)_above_the_valence_band_eV": [7.754, 7.63, 7.507]}, "biaxial_strain_on_(0 0 1)": {"strain_%": [-2.0, -1.0, 0.0, 1.0, 2.0], "stress_GPa": [-12.24, -5.85, 0.0, 5.35, 10.21], "volume_change_per_unit_strain": 1.64, "band_gap_eV": [9.956, 9.838, 9.65, 9.426, 9.205], "rise_of_the_valence_top_beyond_its_mean_slope_meV": [127, 33, 0, -5, -15], "charge_+2": {"change_in_formation_energy_meV": [136, 9, 0, 42, 65], "the_same_at_the_conduction_band_meV": [748, 386, 0, -406, -825], "mean_distance_from_H_to_its_1_nearest_O_Å": [0.962, 0.962, 0.961, 0.961, 0.961], "mean_distance_from_B_to_its_4_nearest_O_Å": [1.485, 1.489, 1.494, 1.498, 1.502]}, "charge_0": {"change_in_formation_energy_meV": [201, 104, 0, -112, -231], "mean_distance_from_B_to_its_1_nearest_H_Å": [1.143, 1.144, 1.145, 1.146, 1.147], "mean_distance_from_H_to_its_1_nearest_B_Å": [1.143, 1.144, 1.145, 1.146, 1.147]}, "charge_-2": {"change_in_formation_energy_meV": [758, 457, 0, -539, -1082], "mean_distance_from_B_to_its_1_nearest_H_Å": [1.141, 1.139, 1.138, 1.138, 1.139], "mean_distance_from_H_to_its_1_nearest_B_Å": [1.141, 1.139, 1.138, 1.138, 1.139]}, "(0/-2)_above_the_valence_band_eV": [7.908, 7.806, 7.63, 7.416, 7.204]}, "uniaxial_stress_along_[1 0 0]_unless_another_is_named": {"strain_%": [-1.0, 0.0, 1.0], "stress_GPa": [-4.33, 0.0, 4.08], "volume_change_per_unit_strain": 0.62, "band_gap_eV": [9.714, 9.65, 9.565], "rise_of_the_valence_top_beyond_its_mean_slope_meV": [18, 0, -1], "charge_+2": {"direction": ["[1 1 0]", null, "[1 0 0]"], "change_in_formation_energy_meV": [9, 0, 14], "the_same_at_the_conduction_band_meV": [137, 0, -156], "mean_distance_from_H_to_its_1_nearest_O_Å": [0.961, 0.961, 0.961], "mean_distance_from_B_to_its_4_nearest_O_Å": [1.492, 1.494, 1.496]}, "charge_0": {"direction": ["[0 1 0]", null, "[1 0 0]"], "change_in_formation_energy_meV": [-6, 0, -65], "mean_distance_from_B_to_its_1_nearest_H_Å": [1.145, 1.145, 1.145], "mean_distance_from_H_to_its_1_nearest_B_Å": [1.145, 1.145, 1.145]}, "charge_-2": {"direction": ["[0 1 0]", null, "[1 0 0]"], "change_in_formation_energy_meV": [102, 0, -252], "mean_distance_from_B_to_its_1_nearest_H_Å": [1.14, 1.138, 1.141], "mean_distance_from_H_to_its_1_nearest_B_Å": [1.14, 1.138, 1.141]}, "(0/-2)_above_the_valence_band_eV": [7.684, 7.63, 7.536]}}, "run_times": ["HSE06 relaxation and search for lower states of the perfect supercell, in the DFT code (224 atoms): 24 s on one H200.", "HSE06 relaxation and search for lower states, in the DFT code, 3 runs (225 atoms): 25 to 28 s each on one H100.", "HSE06 relaxations and searches for lower states under strain of the perfect supercell, in the DFT code, 5 runs (224 atoms): 33 to 66 s each on one H200.", "HSE06 relaxations and searches for lower states under strain, in the DFT code, 3 runs (225 atoms): 145 to 190 s each on one H100.", "DD-r²SCAN relaxation and search for lower states of the perfect supercell, in the DFT code (224 atoms): 37 s on one H200.", "DD-r²SCAN relaxation and search for lower states, in the DFT code, 3 runs (225 atoms): 34 to 38 s each on one H100.", "r²SCAN relaxation and search for lower states of the perfect supercell, in the DFT code (224 atoms): 176 s on 8 vCPUs (AMD EPYC).", "r²SCAN relaxation and search for lower states, in the DFT code, 3 runs (225 atoms): 137 to 399 s each on 8 vCPUs (AMD EPYC, Intel Xeon)."]}